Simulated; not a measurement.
{"title": "The binding of Ti–H pairs in CuAl₂", "host": {"structure": "the θ phase", "space_group": "I4/mcm (140)", "sites_in_the_supercell": 96, "its_shortest_side_Å": 12.0}, "method": "Plane-wave PAW DFT in VASP 6.6.1, at 0 K and with no zero-point energy, in one periodic supercell of the ideal crystal. The learned potential PET-MAD proposed starts, and r²SCAN relaxed them. PBEsol and RPBE are single points on those structures, scaled to each one's own volume, and might themselves prefer others. All three share r²SCAN's corrections for a denser k-mesh and for elastic images. Relaxations were at a fixed lattice, at 420 eV on a 2×2×2 shifted mesh. The pairs' began shaken, and any symmetry that they nearly ended with was then made exact. The guests' values are from final single points at 500 eV, on a 4×4×4 shifted mesh, with Gaussian smearing of 0.2 eV extrapolated to none. The denser mesh is 6×6×6 shifted, with r²SCAN's density held, so VASP warns of its stress and forces, which aren't used. The ratios of the host's axes are r²SCAN's in our DFT code, another code. The potential relaxed 38 placings of the pair, and r²SCAN 5 of those: the nearest few, and the potential's lowest. So a lower form, or a bound one further apart, can have been missed. Sites are compared without the correction for images, in the limit where the host is rich in Al, and another composition can favour another site. Alone, Ti was first relaxed without spin, and then given a starting moment in the final point. No lone moment over 0.15 μB lasted, and the pairs ran without spin. A run with spin began with a few cycles of PBEsol+U, which aren't meant to converge, so that its moments started full. No value has a U.", "definitions": "A binding energy is the total energy of the two lone guests' cells, less that of the pair's cell and the perfect one, so it's positive where they attract. It's corrected for each cell's elastic energy with its periodic images, by point dipoles in an anisotropic continuum, from r²SCAN's stresses and stiffness in all three methods. Each guest is on the site that r²SCAN found lowest for it alone, of those listed as tried, and may shift in a pair. Only the lowest place of each sort is given, and another, such as a second kind of void, can lie within 0.03 eV. The host lacks only the atoms that the guests replace. No further vacancy, antisite or third guest takes part, and nothing precipitates, though any of those may lie far lower. Spins are collinear, with no spin–orbit coupling. A relaxation volume is that by which the free crystal would swell, and a moment is that in the atom's own sphere. A guest's neighbours are the host's atoms up to 0.35 Å beyond its nearest. A lone guest's offset of under 0.1 Å from its site may only be left from a shaken start.", "lab_check": "Pairs in compounds haven't been checked against measurements.", "known_errors": "The cell's size is probably the largest error. Going from 108 to 256 atoms moved r²SCAN's binding energy of the closest pair by 0.004 eV (2%) for Al–Al in Cu and 0.005 (10%) for Cu–Cu in Al, but by 0.08 (48%) for Ti–O in Al, whose greatest fell by 0.06 (60%). So one of under about 0.1 eV may be the cell's, even where the methods agree. Relaxing at the coarser settings can leave 0.02 eV, which is 20% of a weak binding of 0.1 eV. In five cases, denser meshes moved r²SCAN's by up to 0.024 eV (at most 14% of a case's largest), and the other two methods', with the shared correction, by up to 0.04 (at most 42%). In two, a higher cutoff with harder datasets moved them by up to 0.008 eV (5%). Those tests moved a lone guest's relaxation volume by up to 1.3 Å³ (20%). A harder search with the same potential, from another seed, found no lower pair in 6 of 6 cases. All these tests were in Al or Cu, but for one of the self-consistent mesh in Mo. Halving the smearing moves a binding energy by 0.005 eV on average (5% of a weak one), and by up to 0.025. No second code has repeated these values.", "host's_volume_per_atom_Å³": {"r²SCAN": 14.35, "PBEsol": 14.46, "RPBE": 15.27}, "lone_guests_in_r²SCAN": {"Ti": {"site": "in place of Al", "other_sites_tried_eV_above_it": {"in place of Cu": 1.25}, "neighbours_Å": "4 Cu at 2.67, 1 Al at 2.69, 2 Al at 2.90, 4 Al at 2.97", "off_its_site_Å": 0.18, "Bader_charge": 1.12, "moment_μB": 0.14, "relaxation_volume_Å³": 0.8, "principal_elastic_dipoles_eV": [-2.2, 1.4, 2.4]}, "H": {"site": "between the sites", "other_sites_tried_eV_above_it": {"off-centre in a vacancy of Al": 1.05, "off-centre in a vacancy of Cu": 0.72}, "neighbours_Å": "2 Al at 1.63", "Bader_charge": -0.9, "relaxation_volume_Å³": 6.0, "principal_elastic_dipoles_eV": [1.2, 2.6, 8.7]}}, "pairs": [{"distance_Å": 1.83, "binding_energy_eV": {"r²SCAN": 0.171, "PBEsol": 0.239, "RPBE": 0.124}, "of_which_the_corrections_eV": {"for_images": -0.009, "to_the_densest_mesh": 0.021}, "r²SCAN": {"shared_neighbours": 3, "change_in_relaxation_volume_Å³": -3.3, "host's_largest_move_Å": 0.3, "Ti": {"neighbours_Å": "2 Cu at 2.68, 2 Cu at 2.69, 1 Al at 2.72, 1 Al at 2.93, 3 Al at 2.95, 2 Al at 3.02", "off_its_site_Å": 0.27, "Bader_charge": 1.2}, "H": {"neighbours_Å": "2 Al at 1.88, 1 Al at 1.97", "Bader_charge": -1.11}}}, {"distance_Å": 1.87, "binding_energy_eV": {"r²SCAN": 0.172, "PBEsol": 0.146, "RPBE": 0.111}, "of_which_the_corrections_eV": {"for_images": -0.002, "to_the_densest_mesh": 0.014}, "r²SCAN": {"shared_neighbours": 2, "change_in_relaxation_volume_Å³": -1.5, "host's_largest_move_Å": 0.48, "Ti": {"neighbours_Å": "1 Al at 2.71, 4 Cu at 2.75, 2 Al at 2.92, 2 Al at 3.01, 2 Al at 3.04", "off_its_site_Å": 0.47, "Bader_charge": 1.2}, "H": {"neighbours_Å": "2 Al at 1.75", "Bader_charge": -0.93}}}, {"distance_Å": 3.49, "binding_energy_eV": {"r²SCAN": -0.073, "PBEsol": -0.075, "RPBE": -0.045}, "of_which_the_corrections_eV": {"for_images": 0.013, "to_the_densest_mesh": 0.01}, "r²SCAN": {"shared_neighbours": 0, "change_in_relaxation_volume_Å³": 0.5, "host's_largest_move_Å": 0.36, "Ti": {"neighbours_Å": "1 Al at 2.66, 4 Cu at 2.71, 4 Al at 2.91", "off_its_site_Å": 0.4, "Bader_charge": 1.12}, "H": {"neighbours_Å": "2 Al at 1.63", "Bader_charge": -0.92}}}, {"distance_Å": 3.87, "binding_energy_eV": {"r²SCAN": 0.128, "PBEsol": 0.114, "RPBE": 0.102}, "of_which_the_corrections_eV": {"for_images": 0.003, "to_the_densest_mesh": 0.018}, "r²SCAN": {"shared_neighbours": 1, "change_in_relaxation_volume_Å³": -0.2, "host's_largest_move_Å": 0.31, "Ti": {"neighbours_Å": "2 Cu at 2.66, 2 Cu at 2.68, 1 Al at 2.70, 1 Al at 2.77, 1 Al at 2.87, 2 Al at 2.95, 2 Al at 3.00", "off_its_site_Å": 0.16, "Bader_charge": 1.12}, "H": {"neighbours_Å": "2 Al at 1.64", "Bader_charge": -0.9}}}], "greatest_binding_energy_of_these_eV": {"r²SCAN": 0.172, "PBEsol": 0.239, "RPBE": 0.124}, "the_methods'_agreement": {"r²SCAN's_lowest_form_within_0.15_Å_of_the_closest": "attracts in r²SCAN, PBEsol and RPBE", "each_method's_lowest_form": "attracts in r²SCAN, PBEsol and RPBE", "methods_that_prefer_another_form_than_r²SCAN's_by_over_0.02_eV": ["PBEsol"]}, "pairing_constant": {"about": "The number of pairs over the product of the lone guests' numbers, all three counted per host atom, in a dilute solution at equilibrium. It's summed over the listed forms that bind, each by its number of orientations, and has no vibrational or magnetic entropy, so it's good only to an order of magnitude at best. It's less sure where a lone guest rattles on its site, as F does in Cu, whose 24 orientations could as well count as one. The guests may not move fast enough to reach it.", "log10_at_100_°C": {"r²SCAN": 3.4, "PBEsol": 4.0, "RPBE": 2.8}, "log10_at_400_°C": {"r²SCAN": 2.5, "PBEsol": 2.7, "RPBE": 2.1}}, "atoms_near_r²SCAN's_lowest_pair_Å": "Ti 0.00 0.00 0.00; H -0.58 -0.59 1.68; Al -1.72 0.53 2.41; Al 0.53 -1.72 2.41; Al -1.91 -1.91 -0.10; Cu -0.63 2.40 1.17; Cu 2.40 -0.63 1.17; Cu -0.64 2.38 -1.23; Cu 2.38 -0.64 -1.23; Al 1.41 1.41 2.28; Al 0.34 -1.56 -2.45; Al -1.56 0.34 -2.45; Al 1.37 1.37 -2.35; Al -2.69 1.46 -0.06; Al 1.46 -2.69 -0.06; Cu -3.62 -0.61 1.16; Cu -0.61 -3.62 1.16; Al -2.72 -2.72 2.42; Al 0.36 0.36 4.77; Al -1.55 -1.55 4.78", "doubts": ["Some of these results are doubtful; see the notes after them."], "notes_on_the_results": {"doubts": ["r²SCAN's binding energy is still +0.13 eV in the farthest form, so further shells, and the guests' periodic images, may matter too."]}, "run_times": ["a reference's energy against its size, by r²SCAN in VASP, 3 runs (4 to 6 atoms): 88 to 1,612 s each on 32 vCPUs (AMD EPYC).", "a reference's energy against its size, by PBEsol in VASP (6 atoms): 805 s on 32 vCPUs (AMD EPYC).", "a reference's energy against its size, by RPBE in VASP (6 atoms): 822 s on 32 vCPUs (AMD EPYC).", "a relaxation by r²SCAN at the quick settings, in VASP, 19 runs (96 to 97 atoms): 474 to 4,901 s each on 32 vCPUs (AMD EPYC, Intel Xeon).", "the strained host, for its stiffness, by r²SCAN in VASP, 6 runs (6 atoms): 891 to 1,284 s each on 32 vCPUs (AMD EPYC).", "tests of the perfect cell for a distortion and a moment, by r²SCAN in VASP (96 atoms): 3,405 s on 32 vCPUs (Intel Xeon).", "a single point by r²SCAN at the final settings, and on a denser mesh with its density held, in VASP, 12 runs (96 to 97 atoms): 1,790 to 17,360 s each on 32 vCPUs (AMD EPYC, Intel Xeon).", "a search with the learned potential PET-MAD, 9 runs: 33 to 147 s each on 8 vCPUs (AMD EPYC, Intel Xeon).", "a single point by PBEsol at the final settings, in VASP, 7 runs (96 to 97 atoms): 481 to 3,941 s each on 32 vCPUs (AMD EPYC, Intel Xeon).", "a single point by RPBE at the final settings, in VASP, 7 runs (96 to 97 atoms): 765 to 5,268 s each on 32 vCPUs (AMD EPYC, Intel Xeon)."]}